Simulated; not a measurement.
{"series": "Adsorption of trimethylsilyl compounds, Me3SiX, on hydroxylated β-Ga₂O₃(010), with 5.8 terminal OH and 5.8 bridging OH per nm²", "what_changes": "the group X", "about": "These values are gathered from the members' own records, and the series may have further members that aren't given here. A pair of members is compared in the methods that have both. The methods disagree on it if two put it in opposite orders, each by more than any stated margin, and it's otherwise too close to tell if one is within that margin. Signs are counted likewise. A percentage is null where the mean size is within the margin. Agreement between methods doesn't show that they're right.", "quantities": [{"quantity": "adsorption energy, in eV", "methods_and_checks": ["Plane-wave PAW DFT, with one adsorbate in a periodic slab's cell. A learned potential proposed the poses, r²SCAN+rVV10 relaxed the best, and the other functionals took its lowest structure, which they relaxed again on metals and left as it was elsewhere, so another form may be lower in them. Each value is for the lowest structure found in which the adsorbate stays whole, counted from the clean slab and the free adsorbate, and is negative for binding. A member that reacted in every start, or in effect in its lowest structure, is missing. Reactions weren't searched for and no barrier was calculated, so a member with no remark on a lower product may be only metastable too. Members can also differ in their cell, as each one's coverage shows, and unlike surfaces in their slab's thickness and in how fully they're ended."], "members": [{"member": "SiHMe3", "note": "0.7 per nm²; H partly bonded to the surface's Ga at 2.23 Å; counted from a metastable form of the clean slab; its class is unchecked against measurements", "r²SCAN+rVV10": -0.62, "rev-vdW-DF2": -0.51, "RPBE-D3": -0.58, "HSE06-D3": -0.66, "ωB97M-V": -0.63}, {"member": "SiMe4", "note": "0.7 per nm²; no bond to the surface; counted from a metastable form of the clean slab; its class is unchecked against measurements", "r²SCAN+rVV10": -0.52, "rev-vdW-DF2": -0.42, "RPBE-D3": -0.5, "HSE06-D3": -0.54, "ωB97M-V": -0.54}, {"member": "SiMe3Cl", "note": "0.7 per nm²; no bond to the surface; counted from a metastable form of the clean slab; the search also met a lower product of a reaction, at -1.75 eV in r²SCAN+rVV10; its class is unchecked against measurements", "r²SCAN+rVV10": -0.69, "rev-vdW-DF2": -0.56, "RPBE-D3": -0.59, "HSE06-D3": -0.71, "ωB97M-V": -0.71}, {"member": "SiMe3(NMe2)", "note": "0.7 per nm²; hydrogen-bonded; counted from a metastable form of the clean slab; its class is unchecked against measurements", "r²SCAN+rVV10": -0.95, "rev-vdW-DF2": -0.88, "RPBE-D3": -0.92, "HSE06-D3": -0.97, "ωB97M-V": -0.91}], "agreement": {"margin": 0.05, "all methods": {"on_each_member's_sign": {"agree": 4, "disagree": 0}, "on_each_pair's_order": {"agree": 5, "disagree": 0, "too_close_to_tell": 1}}, "rev-vdW-DF2 against r²SCAN+rVV10": {"on_each_member's_sign": {"agree": 4, "disagree": 0}, "on_each_pair's_order": {"agree": 5, "disagree": 0, "too_close_to_tell": 1}, "mean_difference": 0.102, "mean_absolute_difference_as_percent_of_the_mean_size": 14.7, "mean_absolute_difference_in_changes_between_members_as_percent_of_their_mean_size": 14.0}, "RPBE-D3 against r²SCAN+rVV10": {"on_each_member's_sign": {"agree": 4, "disagree": 0}, "on_each_pair's_order": {"agree": 5, "disagree": 0, "too_close_to_tell": 1}, "mean_difference": 0.0475, "mean_absolute_difference_as_percent_of_the_mean_size": 6.8, "mean_absolute_difference_in_changes_between_members_as_percent_of_their_mean_size": 18.4}, "HSE06-D3 against r²SCAN+rVV10": {"on_each_member's_sign": {"agree": 4, "disagree": 0}, "on_each_pair's_order": {"agree": 5, "disagree": 0, "too_close_to_tell": 1}, "mean_difference": -0.025, "mean_absolute_difference_as_percent_of_the_mean_size": 3.6, "mean_absolute_difference_in_changes_between_members_as_percent_of_their_mean_size": 4.4}, "ωB97M-V against r²SCAN+rVV10": {"on_each_member's_sign": {"agree": 4, "disagree": 0}, "on_each_pair's_order": {"agree": 6, "disagree": 0}, "mean_difference": -0.0025, "mean_absolute_difference_as_percent_of_the_mean_size": 3.2, "mean_absolute_difference_in_changes_between_members_as_percent_of_their_mean_size": 14.0}}}]}